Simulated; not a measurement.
{"formula": "Ca3Ga2As4", "space_group": "C2/c", "property": "orbital make-up of the electronic states", "method": {"name": "r²SCAN, with Löwdin's projections of the states", "program": "our DFT code", "known_error": "In our tests on 61 crystals, our DFT code and VASP agreed within 0.05 eV on a centre and 1 point on a share nine times in ten, but another choice of orbitals often changes a share by 10 to 60% of itself, and typically moves a centre by 0.1 eV, or by 0.3 for an early metal's d and 0.7 for a metal's p."}, "notes": ["Our DFT code projects the states on free atoms' orbitals, made orthogonal by Löwdin's method, and our own script averages over energy, so counts and shares are approximate.", "A shell's centre is the mean energy of the middle 80% of its filled states, over all its element's atoms, and its marks are the means around their 10% and 90% points. Its count includes its share of the bonds, so a formally empty shell has one too.", "Energies are from the valence-band top, and states are counted down to −17 eV. A shell may have gaps between its marks, so its centre is a mean and needn't be a level. Weight in a distant band can pull a mark far out, and the centre too.", "The shares of the highest filled and the lowest empty state are means over any states that are degenerate with them. Those within 0.3 eV can differ, since a flatter band nearby can outweigh that state.", "The rest of the states lies in shells that aren't named, such as most elements' outer s, or in no orbital, as between the atoms. Most metals' empty p shells aren't projected on, so their neighbours' counts and shares take in part of that weight.", "The empty d shell of Ca is projected on for the shares, and not for the counts.", "The d shell of Ca is wide enough to take in part of the neighbours' states, so its weight in the filled states can be too high."], "caution": "The crystal's structure or ground state is in some doubt; see the notes after the results.", "values": {"filled_shells": {"Ga 4s": {"electrons_per_atom": 1.0, "centre_eV": -7.6, "lower_mark_eV": -12.1, "upper_mark_eV": -4.7}, "Ga 4p": {"electrons_per_atom": 2.0, "centre_eV": null, "lower_mark_eV": null, "upper_mark_eV": -2.0}, "As 4s": {"electrons_per_atom": 1.6, "centre_eV": -10.69, "lower_mark_eV": -12.0, "upper_mark_eV": -6.5}, "As 4p": {"electrons_per_atom": 4.3, "centre_eV": -2.49, "lower_mark_eV": -5.3, "upper_mark_eV": -1.1}}, "shares_within_0.3_eV_of_the_valence_band_top_percent": {"As 4p": 90, "Ca 3d": 5, "Ga 4p": 2, "As 4s": 1, "the rest": 3}, "shares_within_0.3_eV_of_the_conduction_band_bottom_percent": {"Ca 3d": 34, "Ga 4s": 26, "As 4p": 19, "Ga 4p": 8, "As 4s": 2, "the rest": 11}, "shares_of_the_highest_filled_state_percent": {"As 4p": 96, "Ca 3d": 1, "Ga 4p": 1, "the rest": 2}, "shares_of_the_lowest_empty_state_percent": {"Ca 3d": 33, "Ga 4s": 25, "As 4p": 13, "Ga 4p": 6, "As 4s": 5, "the rest": 18}}, "structure": {"cell": {"a": 12.973, "b": 10.153, "c": 6.635, "beta": 91.48}, "sites": [["Ca", "4e", 0, 0.1007, 0.25], ["Ca", "8f", 0.1226, 0.3742, 0.98], ["Ga", "8f", 0.2028, 0.1213, 0.5912], ["As", "8f", 0.112, 0.3291, 0.4789], ["As", "8f", 0.1522, 0.0902, 0.9397]], "relaxed_in": "r²SCAN", "starting_structure": "a guess, made by putting other elements into another crystal's structure, and relaxing or resizing it with learned potentials"}, "ground_state": {"method": "r²SCAN", "program": "our DFT code", "energy_above_hull_meV_per_atom": 11, "magnetic_order": "none"}, "notes_on_the_results": {"notes": ["Part of Ga 4p lies far down, among the s bands, which pull its lower mark down to −11.0 eV, and can pull its centre too, which comes out at −5.32 eV, so neither is given as a value.", "The remaining notes are on the crystal's structure and ground state.", "The crystal lies 11 meV per atom above another structure of this formula, one built by analogy with a form of Ca₃In₂As₄, in space group Pnnm.", "At its size, the gap in r²SCAN is typically 20 to 40% too narrow, by our tests, and can be under half the real one."]}, "run_times": {"this_property": ["Our DFT code, r²SCAN single point with density of states, 2 runs (18 atoms, 4×4×4 k-mesh, 441-point k-mesh for the density of states): 45 to 55 s each on 16 vCPUs (AMD EPYC).", "Of these, the runs added for the analysis of the shells (methods run: r²SCAN) used 12 vCPU-minutes.", "Of these, the runs added for the analysis of the band edges (methods run: r²SCAN) used 15 vCPU-minutes.", "A calculation may also rest on runs that weren't added for it."]}}